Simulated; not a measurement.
{"formula": "As8Te9", "space_group": "R-3m", "property": "plasma frequency and Fermi velocity", "method": {"name": "r²SCAN+rVV10", "program": "The DFT code and BoltzTraP2 26.3.1", "known_error": "In our tests on 28 metals, its plasma frequencies missed the measured ones by 13% in the median and were mostly too high, most of all in the magnets Fe and FeSn, at 1.7 and 2.6 times the measured."}, "notes": ["BoltzTraP2 interpolated the bands from 2893 irreducible k-points. The sums over the Fermi surface are at 300 K, without spin–orbit coupling. The plasma frequency is Drude's, unscreened. All electrons are taken to have one mean free path λ, which isn't calculated. Correlations that make electrons heavier are left out."], "caution": "Some of these results are doubtful; see the notes after them.", "values": {"plasma_frequency_eV": 0.63, "rms_fermi_velocity_1e5_m_per_s": 3.6, "resistivity_times_mean_free_path_1e-16_ohm_m2": 483, "lowest_plasma_frequency_eV": 0.4, "highest_plasma_frequency_eV": 0.71, "resistivity_times_mean_free_path_along_best_axis_1e-16_ohm_m2": 384, "resistivity_times_mean_free_path_along_worst_axis_1e-16_ohm_m2": 998}, "structure": {"cell": {"a": 4.025, "c": 98.852}, "sites": [["As", "6c", 0, 0, 0.1202], ["As", "6c", 0, 0, 0.1729], ["As", "6c", 0, 0, 0.3521], ["As", "6c", 0, 0, 0.4159], ["Te", "3a", 0, 0, 0], ["Te", "6c", 0, 0, 0.0664], ["Te", "6c", 0, 0, 0.232], ["Te", "6c", 0, 0, 0.2984], ["Te", "6c", 0, 0, 0.4697]], "relaxed_in": "r²SCAN+rVV10", "starting_structure": "a guess, made by putting other elements into another crystal's structure, and relaxing or resizing it with learned potentials"}, "ground_state": {"method": "r²SCAN+rVV10", "program": "dft", "energy_above_hull_meV_per_atom": 31, "magnetic_order": "none"}, "notes_on_the_results": {"notes": ["The plasma frequency is 0.71 eV in the ab plane and 0.40 along c, with a root mean square of 0.63. On their own k-mesh, these sums have 0.032 states per eV and atom at the Fermi level.", "The resistivity times λ is 384 × 10⁻¹⁶ Ω m² in the ab plane and 998 along c, with a harmonic mean of 483.", "In this method it has few carriers, whose number rests on a slight overlap of the bands, so these figures are only rough.", "The remaining notes are on the crystal's structure and ground state.", "Learned potentials relaxed some other structures of this formula and put them higher, and DFT didn't calculate them, so one may still be lower."]}, "run_times": {"this_property": ["r²SCAN+rVV10 single point with band energies, 13 runs (17 atoms, 100 k-points): from 13 s (bands at 24 k-points) to 2.4 min (bands at 965 k-points) on 16 vCPUs, summing to 16 min.", "BoltzTraP2, band interpolation and Boltzmann transport, 6 runs (17 atoms): from 2 s (7 bands, 24 irreducible k-points) to 1.8 min (9 bands, 2,893 irreducible k-points) on 4 vCPUs, summing to 2.1 min.", "Together these used 4.3 vCPU-hours."]}}